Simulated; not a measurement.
{"series": "Competing phases: a (110) superlattice of rutile TiO₂ and another oxide, with 2 and 1 planes of cations in turn, stress-free", "what_changes": "that oxide", "about": "These values are gathered from the members' own records, and the series may have further members that aren't given here. A pair of members is compared in the methods that have both. The methods disagree on it if two put it in opposite orders, each by more than any stated margin, and it's otherwise too close to tell if one is within that margin. Signs are counted likewise. A percentage is null where the mean size is within the margin. Agreement between methods doesn't show that they're right.", "quantities": [{"quantity": "its energy over the compounds into which it could split, in meV per formula unit", "methods_and_checks": ["DFT in VASP at 0 K, in small ordered cells, from structures that the learned potential PET-MAD proposed. Each functional has its own relaxations, but for HSE06, which is on the r²SCAN+rVV10 structures. For such cells it has no check against measurements."], "members": [{"member": "GeO₂", "r²SCAN+rVV10": 31.7, "PBEsol": 19.0, "LDA": 21.5, "HSE06": 32.5}, {"member": "SnO₂", "r²SCAN+rVV10": 87.3, "PBEsol": 90.4, "LDA": 102.4, "HSE06": 83.9}], "agreement": {"margin": 1.5, "all methods": {"on_each_member's_sign": {"agree": 2, "disagree": 0}, "on_each_pair's_order": {"agree": 1, "disagree": 0}}, "PBEsol against r²SCAN+rVV10": {"on_each_member's_sign": {"agree": 2, "disagree": 0}, "on_each_pair's_order": {"agree": 1, "disagree": 0}, "mean_difference": -4.8, "mean_absolute_difference_as_percent_of_the_mean_size": 13.3, "mean_absolute_difference_in_changes_between_members_as_percent_of_their_mean_size": 28.4}, "LDA against r²SCAN+rVV10": {"on_each_member's_sign": {"agree": 2, "disagree": 0}, "on_each_pair's_order": {"agree": 1, "disagree": 0}, "mean_difference": 2.45, "mean_absolute_difference_as_percent_of_the_mean_size": 21.3, "mean_absolute_difference_in_changes_between_members_as_percent_of_their_mean_size": 45.5}, "HSE06 against r²SCAN+rVV10": {"on_each_member's_sign": {"agree": 2, "disagree": 0}, "on_each_pair's_order": {"agree": 1, "disagree": 0}, "mean_difference": -1.3, "mean_absolute_difference_as_percent_of_the_mean_size": 3.5, "mean_absolute_difference_in_changes_between_members_as_percent_of_their_mean_size": 7.6}}}]}